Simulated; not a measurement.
{"material": "Fm-3m LaMg₃(111) on Fm-3m HfO₂(111)", "family": "metals on semiconductors and insulators", "design": {"substrate": "HfO2 Fm-3m", "film": "LaMg3", "fit": 1}, "method": "One abrupt interface between two stoichiometric slabs in vacuum, at 0 K, with the film strained to the substrate. Indices are on the axes of each space group's standard setting. Each crystal was relaxed beforehand in r²SCAN+rVV10 in VASP. The learned potential PET-MAD ranked its faces and endings, and with D3 chose the arrangement, and but for magnetic metals and some other magnets set the film's thinning and inner displacements and each slab's far face, which DFT holds as they are. r²SCAN+rVV10 in our DFT code (PAW, 480 eV, dipole correction) relaxed up to 6 Å on each side of the interface, and the same atoms of each slab alone, for up to three pairs of endings. The values are those of the pair with the highest work of separation less the cost of its two cuts, which is the potential's less what the bare slabs gain in DFT. That pair's bare film is then compared, by its shape, with a table, made once beforehand, of the substrates that this library's calculations relaxed for the same cut of its face. Here the most like of them lies clearly above the lowest in a cell that tiles this one, of those with no more paired anions. So the film is also started from that lowest slab, strained to fit, and relaxed and run in the same way as the search's. It ends 0.09 J/m² lower, so the work of separation, the film's bare levels and the dipole are that film's. Band edges are those of the unstrained bulk crystals in HSE06, plus any spin–orbit shift, lined up by the atoms' potentials in each slab's middle, and followed to the interface along any field there. The spin–orbit shifts of HfO₂ are from r²SCAN in VASP.", "check_against_measurements": {"summary": "The barriers were compared with published measurements on 249 pairs, whatever face was measured and with a pair's two barriers related by its measured gap, and were 0.45 eV off for electrons and 0.53 for holes (root mean square), with the largest misses on wide gaps. Their differences between two substrates under one metal beat predicting none, though for electrons only narrowly without the gaps of over 5 eV, but those between two metals on one substrate didn't: they were 0.44 eV off against 0.38, though 70% of those measured at 0.2 eV or more had the right sign. The works were compared with those of 62 pairs, mostly from liquid drops on ceramics or glass and then raised by 28% (the median by which the solid metals' calculated surface energies exceed their liquids' measured surface tensions), and were 0.76 J/m² too high on average, most of all on nitrides, SiC and diamond, and their differences were worse than predicting none (1.04 against 0.54 J/m²). The dipole is unchecked. Where two metals' barriers were calculated to differ by 0.65 eV or more, the measured difference was typically a third of that, so a ranking of metals is the calculation's, and may not hold in real contacts. The 25 electron barriers that were calculated at 0.6 eV or less, with 1.5 eV or more for holes, were 0.5 eV too low on average. About a fifth of the library was added after this comparison: most of its magnets, ordered alloys and semimetals, every crystal of over 24 atoms, and those with Pr, Nd or a noble gas. Eleven electron barriers with those metals, seven of them Cr's, were then 0.77 eV off, or 0.43 without Cr on BN, which was 2.2 eV too low. Three more were stopped unfinished.", "properties": {"electron barrier": {"bar": "missed, with an error in a change of substrate of 0.63 eV, against a bar of 0.40 and 1.31 for predicting no change", "least_change_taken_as_resolved": "0.65 eV"}, "hole barrier": {"bar": "missed, with an error in a change of substrate of 0.80 eV, against a bar of 0.40 and 1.71 for predicting no change", "least_change_taken_as_resolved": "0.8 eV"}}, "failed": {"a barrier's change between two metals on one substrate": "an error of 0.44 eV, against a bar of 0.40 and 0.38 for predicting no change", "work of separation": "an error in a change of 1.04 J/m², against a bar of 0.45 and 0.54 for predicting no change"}}, "known_limit": "Against measurements of liquid metals on crystals with a gap, this method's works of separation did worse than predicting no change. They are those of ideal, clean faces, and can be many times the measured ones, above all on diamond, SiC and nitrides. Our DFT code often warns that a k-mesh, which is shifted off Γ, lacks the crystal's symmetry. For 107 bulk crystals with that warning, the HSE06 gaps were within 0.1 eV of VASP's. Its effect on the slabs is untested.", "warnings": ["Nothing tests how far the two crystals would react in time, or whether this interface could be grown. Other faces, endings or oxygen contents can give very different values."], "caution": "Some of these results are doubtful; see the notes after them.", "substrate": {"formula": "HfO2", "space_group": "Fm-3m", "lattice_lengths_A": [5.038, 5.038, 5.038], "face": "(111)", "cells_in_the_ending": 1, "outer_planes_before_relaxing": "O, Hf at 0.7 Å, O at 1.5 Å, O at 2.9 Å", "on_the_relaxed_bare_face": "each element's outermost atom lies at a depth of 0.0 Å for O and 0.8 Å for Hf", "hse06_gap_eV": 5.43, "r2scan_rvv10_gap_without_spin_orbit_coupling_eV": 4.29, "spin_orbit_coupling_included": true, "bare_ionisation_energy_eV": 7.87, "bare_electron_affinity_eV": 2.43}, "film": {"formula": "LaMg3", "space_group": "Fm-3m", "lattice_lengths_A": [7.47, 7.47, 7.47], "face": "(111)", "cells_in_the_ending": 1, "outer_planes_before_relaxing": "Mg, La at 1.1 Å, Mg at 2.2 Å", "on_the_relaxed_bare_face": "each element's outermost atom lies at a depth of 0.0 Å for Mg and 0.8 Å for La", "note": "The lattice lengths are the unstrained crystal's, and the bare levels the strained film's.", "bare_work_function_eV": 3.38}, "fit": "4 cells of LaMg₃(111) on 9 of HfO₂(111), with [01-1] along [10-1], in 98.9 Å² and 237 atoms; the film is strained by +1.2% and +1.2% in the plane and −0.1% along its normal", "values": {"electron_barrier_eV": 0.94, "hole_barrier_eV": 4.5, "work_of_separation_J_per_m2": 0.85, "shortest_distance_across_A": 2.01, "interface_dipole_eV": 0.01}, "standard_errors": {"electron_barrier_eV": 0.22, "hole_barrier_eV": 0.22, "work_of_separation_J_per_m2": 0.04, "shortest_distance_across_A": 0.17, "interface_dipole_eV": 0.25}, "definitions": {"electron_barrier_eV": "The substrate's conduction edge less the Fermi level.", "hole_barrier_eV": "The Fermi level less the substrate's valence edge.", "work_of_separation_J_per_m2": "The energy to part the interface into two relaxed slabs, with the film still strained.", "shortest_distance_across_A": "The shortest distance between an atom of the substrate and one of the film.", "interface_dipole_eV": "How far joining raises the film's levels against the substrate's, from where a common vacuum level puts them.", "standard_errors": "Rough allowances for tied endings or joined cells, a field in a slab, charge in r²SCAN's bands or a semimetal's gap on the k-mesh. They aren't statistical, and leave out the method's own error."}, "search": ["the learned potential PET-MAD, with D3's dispersion, relaxed 48 placings of 3 pairs of endings, and has a work of separation of 1.34 J/m² for this one, against its own bare slabs", "HfO₂ ends, before relaxing and in one cell of its face, in O, Hf at 0.7 Å, O at 1.5 Å, O at 2.9 Å", "LaMg₃ ends, before relaxing and in one cell of its face, in Mg, La at 1.1 Å, Mg at 2.2 Å"], "other_endings": ["with LaMg₃ ending in La, Mg at 1.1 Å, Mg at 2.2 Å, the search's own cells rank 0.01 J/m² behind in the same DFT, and that pair was taken no further", "with LaMg₃ ending in Mg, Mg at 1.1 Å, Mg at 2.2 Å, the search's own cells rank 0.18 J/m² behind in the same DFT, and that pair was taken no further", "another pair of endings ties with the first, in this ranking or in the potential's alone, so its values could have come first"], "bonding": "shortest distance across 2.01 Å (Mg–O, the film's atom first); contacts within 1.17 times their covalent radii and 0.7 Å of both atoms' shortest: Mg–O 4.0 per nm² at 2.01–2.05 Å, La–O 3.0 per nm² at 2.34–2.43 Å", "structure": {"cell_A": [[10.687, 0.0, 0.0], [-5.344, 9.255, 0.0], [0.0, 0.0, 46.08]], "symbols": "O Hf O O Hf O O Hf O O Hf O O Hf O O Hf O O Hf O O Hf O O Hf O O Hf O O Hf O O Hf O O Hf O O Hf O O Hf O O Hf O O Hf O O Hf O O Hf O O Hf O O Hf O O Hf O O Hf O O Hf O O Hf O O Hf O O Hf O O Hf O O Hf O O Hf O O Hf O O Hf O O Hf O O Hf O O Hf O O Hf O O Hf O O Hf O O Hf O O Hf O O Hf O O Hf O O Hf O O Hf O O Hf O O Hf O O Hf O O Hf O O Hf O O Hf O O Hf O O Hf O O Hf O O Hf O O Hf O O Hf O O Hf O O Hf O O Hf O O Hf O O Hf O O Hf O O Hf O Mg Mg La Mg Mg Mg La Mg Mg Mg La Mg Mg Mg La Mg Mg Mg La Mg Mg Mg La Mg Mg Mg La Mg Mg Mg La Mg Mg Mg La Mg Mg Mg La Mg Mg Mg La Mg Mg Mg La Mg", "substrate_atoms": 189, "positions_from_the_learned_potential_A": [[0.0, 2.06, 6.77], [5.34, 9.25, 7.57], [1.78, 1.03, 8.3], [5.34, 9.25, 9.7], [1.78, 1.03, 10.44], [-0.0, 2.06, 11.17], [1.78, 1.03, 12.64], [0.0, 2.06, 13.36], [-0.0, 0.0, 14.09], [0.0, 2.06, 15.55], [-0.0, 0.0, 16.27], [1.78, 1.03, 17.0], [-0.0, 0.0, 18.45], [1.78, 1.03, 19.18], [0.0, 2.06, 19.91], [1.77, 1.02, 21.43], [-0.03, 2.04, 22.06], [10.62, 0.01, 22.89], [-0.05, 2.06, 24.36], [-5.26, 9.24, 24.98], [1.86, 1.02, 25.74], [-1.78, 5.14, 6.77], [8.9, 3.08, 7.57], [0.0, 4.11, 8.3], [8.91, 3.08, 9.7], [-0.01, 4.11, 10.44], [-1.78, 5.14, 11.17], [-0.0, 4.11, 12.64], [-1.78, 5.14, 13.36], [-1.78, 3.09, 14.09], [-1.78, 5.14, 15.55], [-1.78, 3.09, 16.27], [-0.0, 4.11, 17.0], [-1.78, 3.09, 18.45], [-0.0, 4.11, 19.18], [-1.78, 5.14, 19.91], [-0.02, 4.1, 21.44], [-1.81, 5.12, 22.07], [8.84, 3.04, 22.91], [-1.8, 5.1, 24.35], [8.89, 3.08, 25.09], [0.07, 4.15, 25.83], [-3.56, 8.23, 6.77], [7.12, 6.16, 7.57], [-1.78, 7.2, 8.3], [7.12, 6.17, 9.7], [-1.79, 7.2, 10.44], [-3.56, 8.23, 11.17], [-1.78, 7.2, 12.64], [-3.56, 8.23, 13.36], [-3.56, 6.17, 14.09], [-3.56, 8.23, 15.55], [-3.56, 6.17, 16.27], [-1.78, 7.2, 17.0], [-3.56, 6.17, 18.45], [-1.78, 7.2, 19.18], [-3.56, 8.23, 19.91], [-1.79, 7.2, 21.43], [-3.57, 8.23, 22.03], [7.09, 6.1, 22.88], [-3.55, 8.23, 24.17], [-3.53, 6.26, 24.98], [-1.75, 7.27, 25.74], [3.56, 2.06, 6.77], [-1.78, 9.25, 7.57], [5.34, 1.03, 8.3], [-1.78, 9.25, 9.7], [5.34, 1.03, 10.44], [3.56, 2.06, 11.17], [5.34, 1.03, 12.64], [3.56, 2.06, 13.36], [3.56, 0.0, 14.09], [3.56, 2.06, 15.55], [3.56, 0.0, 16.27], [5.34, 1.03, 17.0], [3.56, 0.0, 18.45], [5.34, 1.03, 19.18], [3.56, 2.06, 19.91], [5.38, 1.05, 21.45], [3.56, 2.06, 22.06], [3.59, 0.02, 22.82], [3.66, 2.11, 24.28], [3.57, 0.0, 24.88], [5.17, 0.87, 26.03], [1.78, 5.14, 6.77], [1.78, 3.08, 7.57], [3.56, 4.11, 8.3], [1.78, 3.08, 9.7], [3.56, 4.11, 10.44], [1.78, 5.14, 11.17], [3.56, 4.11, 12.64], [1.78, 5.14, 13.36], [1.78, 3.09, 14.09], [1.78, 5.14, 15.55], [1.78, 3.09, 16.27], [3.56, 4.11, 17.0], [1.78, 3.09, 18.45], [3.56, 4.11, 19.18], [1.78, 5.14, 19.91], [3.56, 4.1, 21.43], [1.77, 5.14, 22.03], [1.77, 3.04, 22.87], [1.75, 5.13, 24.22], [1.77, 3.01, 24.94], [3.41, 4.09, 25.89], [0.0, 8.23, 6.77], [-0.0, 6.16, 7.57], [1.78, 7.2, 8.3], [0.0, 6.17, 9.7], [1.78, 7.2, 10.44], [-0.0, 8.23, 11.17], [1.78, 7.2, 12.64], [0.0, 8.23, 13.36], [-0.0, 6.17, 14.09], [0.0, 8.23, 15.55], [-0.0, 6.17, 16.27], [1.78, 7.2, 17.0], [-0.0, 6.17, 18.45], [1.78, 7.2, 19.18], [0.0, 8.23, 19.91], [1.77, 7.21, 21.43], [-0.01, 8.23, 22.06], [-0.04, 6.17, 22.86], [0.09, 8.27, 24.25], [-0.07, 6.2, 24.93], [1.69, 7.1, 25.89], [7.13, 2.06, 6.77], [1.78, 9.25, 7.57], [8.91, 1.03, 8.3], [1.78, 9.25, 9.7], [8.9, 1.03, 10.44], [7.12, 2.06, 11.17], [8.91, 1.03, 12.64], [7.12, 2.06, 13.36], [7.12, 0.0, 14.09], [7.12, 2.06, 15.55], [7.12, 0.0, 16.27], [8.91, 1.03, 17.0], [7.12, 0.0, 18.45], [8.91, 1.03, 19.18], [7.12, 2.06, 19.91], [8.91, 1.04, 21.36], [7.14, 2.07, 22.03], [7.27, 0.06, 22.95], [7.08, 2.05, 24.62], [1.82, 9.23, 25.06], [9.0, 0.94, 26.01], [5.35, 5.14, 6.77], [5.34, 3.08, 7.57], [7.13, 4.11, 8.3], [5.34, 3.08, 9.7], [7.12, 4.11, 10.44], [5.34, 5.14, 11.17], [7.12, 4.11, 12.64], [5.34, 5.14, 13.36], [5.34, 3.09, 14.09], [5.34, 5.14, 15.55], [5.34, 3.09, 16.27], [7.12, 4.11, 17.0], [5.34, 3.09, 18.45], [7.12, 4.11, 19.18], [5.34, 5.14, 19.91], [7.13, 4.11, 21.36], [5.36, 5.14, 22.03], [5.46, 3.19, 22.94], [5.28, 5.26, 24.54], [5.34, 3.16, 25.07], [7.12, 4.26, 26.02], [3.56, 8.23, 6.77], [3.56, 6.16, 7.57], [5.34, 7.2, 8.3], [3.56, 6.17, 9.7], [5.34, 7.2, 10.44], [3.56, 8.23, 11.17], [5.34, 7.2, 12.64], [3.56, 8.23, 13.36], [3.56, 6.17, 14.09], [3.56, 8.23, 15.55], [3.56, 6.17, 16.27], [5.34, 7.2, 17.0], [3.56, 6.17, 18.45], [5.34, 7.2, 19.18], [3.56, 8.23, 19.91], [5.36, 7.21, 21.41], [3.57, 8.24, 22.04], [3.57, 6.17, 22.84], [3.64, 8.11, 24.53], [3.39, 6.08, 24.92], [5.92, 7.53, 26.2], [1.57, 1.94, 39.31], [9.58, 0.4, 38.72], [-3.78, 8.11, 37.58], [1.57, 1.94, 36.39], [9.59, 0.39, 35.4], [-3.77, 8.1, 34.31], [1.57, 1.93, 33.24], [9.58, 0.39, 31.91], [-3.76, 8.1, 31.11], [1.61, 1.76, 29.66], [9.13, 0.87, 28.38], [-4.01, 7.97, 28.03], [4.24, 6.57, 39.31], [1.57, 5.02, 38.72], [4.24, 3.48, 37.58], [4.24, 6.56, 36.39], [1.57, 5.02, 35.4], [4.24, 3.48, 34.31], [4.24, 6.56, 33.24], [1.57, 5.02, 32.82], [4.29, 3.44, 31.12], [4.38, 6.64, 29.75], [1.59, 5.02, 30.04], [3.6, 4.0, 27.9], [6.91, 1.94, 39.31], [4.24, 0.4, 38.72], [1.56, 8.11, 37.58], [6.91, 1.94, 36.39], [4.24, 0.39, 35.4], [1.57, 8.1, 34.31], [6.91, 1.93, 33.24], [4.25, 0.39, 31.89], [1.57, 8.15, 31.11], [6.88, 1.9, 30.29], [4.78, 0.69, 28.33], [1.71, 7.26, 27.9], [-1.11, 6.57, 39.31], [6.91, 5.02, 38.72], [-1.11, 3.48, 37.58], [-1.11, 6.56, 36.39], [6.91, 5.02, 35.4], [-1.1, 3.48, 34.31], [-1.1, 6.56, 33.24], [6.92, 5.01, 31.91], [-1.13, 3.45, 31.11], [-1.22, 6.66, 29.67], [7.1, 4.37, 28.38], [-0.19, 4.0, 27.81]], "relaxed_positions_A": [[0.0, 2.06, 6.77], [5.34, 9.25, 7.57], [1.78, 1.03, 8.3], [5.34, 9.25, 9.7], [1.78, 1.03, 10.44], [-0.0, 2.06, 11.17], [1.78, 1.03, 12.64], [0.0, 2.06, 13.36], [0.0, 0.0, 14.09], [0.0, 2.06, 15.55], [0.0, 0.0, 16.27], [1.78, 1.03, 17.0], [0.0, 0.0, 18.45], [1.78, 1.03, 19.18], [0.0, 2.06, 19.91], [1.77, 1.0, 21.39], [-0.06, 2.05, 22.13], [10.6, 0.04, 22.89], [-0.1, 2.12, 24.34], [-5.29, 9.24, 24.98], [1.84, 1.02, 25.65], [-1.78, 5.14, 6.77], [8.9, 3.08, 7.57], [0.0, 4.11, 8.3], [8.91, 3.08, 9.7], [-0.01, 4.11, 10.44], [-1.78, 5.14, 11.17], [0.0, 4.11, 12.64], [-1.78, 5.14, 13.36], [-1.78, 3.09, 14.09], [-1.78, 5.14, 15.55], [-1.78, 3.09, 16.27], [0.0, 4.11, 17.0], [-1.78, 3.09, 18.45], [0.0, 4.11, 19.18], [-1.78, 5.14, 19.91], [0.0, 4.11, 21.41], [-1.82, 5.09, 22.13], [8.81, 3.03, 22.8], [-1.77, 5.03, 24.33], [8.85, 3.05, 25.28], [0.12, 4.18, 25.85], [-3.56, 8.23, 6.77], [7.12, 6.16, 7.57], [-1.78, 7.2, 8.3], [7.12, 6.17, 9.7], [-1.79, 7.2, 10.44], [-3.56, 8.23, 11.17], [-1.78, 7.2, 12.64], [-3.56, 8.23, 13.36], [-3.56, 6.17, 14.09], [-3.56, 8.23, 15.55], [-3.56, 6.17, 16.27], [-1.78, 7.2, 17.0], [-3.56, 6.17, 18.45], [-1.78, 7.2, 19.18], [-3.56, 8.23, 19.91], [-1.82, 7.21, 21.39], [-3.56, 8.24, 22.04], [7.1, 6.07, 22.9], [-3.57, 8.22, 24.12], [-3.53, 6.23, 24.99], [-1.76, 7.24, 25.66], [3.56, 2.06, 6.77], [-1.78, 9.25, 7.57], [5.34, 1.03, 8.3], [-1.78, 9.25, 9.7], [5.34, 1.03, 10.44], [3.56, 2.06, 11.17], [5.34, 1.03, 12.64], [3.56, 2.06, 13.36], [3.56, 0.0, 14.09], [3.56, 2.06, 15.55], [3.56, 0.0, 16.27], [5.34, 1.03, 17.0], [3.56, 0.0, 18.45], [5.34, 1.03, 19.18], [3.56, 2.06, 19.91], [5.33, 1.02, 21.36], [3.62, 2.09, 22.14], [3.6, 0.03, 22.84], [3.71, 2.13, 24.29], [3.56, -0.01, 24.89], [5.12, 0.82, 26.02], [1.78, 5.14, 6.77], [1.78, 3.08, 7.57], [3.56, 4.11, 8.3], [1.78, 3.08, 9.7], [3.56, 4.11, 10.44], [1.78, 5.14, 11.17], [3.56, 4.11, 12.64], [1.78, 5.14, 13.36], [1.78, 3.09, 14.09], [1.78, 5.14, 15.55], [1.78, 3.09, 16.27], [3.56, 4.11, 17.0], [1.78, 3.09, 18.45], [3.56, 4.11, 19.18], [1.78, 5.14, 19.91], [3.53, 4.11, 21.39], [1.77, 5.13, 22.06], [1.78, 3.01, 22.88], [1.75, 5.14, 24.17], [1.75, 3.02, 24.97], [3.36, 4.12, 25.88], [0.0, 8.23, 6.77], [-0.0, 6.16, 7.57], [1.78, 7.2, 8.3], [0.0, 6.17, 9.7], [1.78, 7.2, 10.44], [-0.0, 8.23, 11.17], [1.78, 7.2, 12.64], [0.0, 8.23, 13.36], [0.0, 6.17, 14.09], [0.0, 8.23, 15.55], [0.0, 6.17, 16.27], [1.78, 7.2, 17.0], [0.0, 6.17, 18.45], [1.78, 7.2, 19.18], [0.0, 8.23, 19.91], [1.76, 7.18, 21.4], [0.05, 8.26, 22.13], [-0.07, 6.19, 22.86], [0.12, 8.28, 24.26], [-0.07, 6.17, 24.95], [1.68, 7.05, 25.88], [7.13, 2.06, 6.77], [1.78, 9.25, 7.57], [8.91, 1.03, 8.3], [1.78, 9.25, 9.7], [8.9, 1.03, 10.44], [7.12, 2.06, 11.17], [8.91, 1.03, 12.64], [7.12, 2.06, 13.36], [7.12, 0.0, 14.09], [7.12, 2.06, 15.55], [7.12, 0.0, 16.27], [8.91, 1.03, 17.0], [7.12, 0.0, 18.45], [8.91, 1.03, 19.18], [7.12, 2.06, 19.91], [8.95, 1.02, 21.31], [7.13, 2.06, 22.06], [7.21, 0.08, 22.8], [7.05, 2.05, 24.66], [1.75, 9.26, 25.36], [9.05, 0.9, 25.95], [5.35, 5.14, 6.77], [5.34, 3.08, 7.57], [7.13, 4.11, 8.3], [5.34, 3.08, 9.7], [7.12, 4.11, 10.44], [5.34, 5.14, 11.17], [7.12, 4.11, 12.64], [5.34, 5.14, 13.36], [5.34, 3.09, 14.09], [5.34, 5.14, 15.55], [5.34, 3.09, 16.27], [7.12, 4.11, 17.0], [5.34, 3.09, 18.45], [7.12, 4.11, 19.18], [5.34, 5.14, 19.91], [7.14, 4.16, 21.3], [5.36, 5.12, 22.11], [5.44, 3.13, 22.78], [5.25, 5.21, 24.47], [5.34, 3.15, 25.32], [7.11, 4.34, 25.97], [3.56, 8.23, 6.77], [3.56, 6.16, 7.57], [5.34, 7.2, 8.3], [3.56, 6.17, 9.7], [5.34, 7.2, 10.44], [3.56, 8.23, 11.17], [5.34, 7.2, 12.64], [3.56, 8.23, 13.36], [3.56, 6.17, 14.09], [3.56, 8.23, 15.55], [3.56, 6.17, 16.27], [5.34, 7.2, 17.0], [3.56, 6.17, 18.45], [5.34, 7.2, 19.18], [3.56, 8.23, 19.91], [5.38, 7.22, 21.39], [3.55, 8.25, 22.13], [3.57, 6.16, 22.82], [3.6, 8.1, 24.44], [3.37, 6.07, 24.93], [5.91, 7.52, 26.15], [1.63, 1.95, 39.45], [9.65, 0.4, 38.85], [-3.71, 8.12, 37.72], [1.63, 1.94, 36.52], [9.65, 0.4, 35.54], [-3.7, 8.11, 34.44], [1.64, 1.94, 33.38], [9.63, 0.42, 31.98], [-3.73, 8.12, 31.16], [1.65, 1.76, 29.73], [9.06, 0.86, 28.38], [-4.04, 7.96, 28.01], [4.31, 6.57, 39.45], [1.63, 5.03, 38.85], [4.3, 3.49, 37.72], [4.31, 6.57, 36.52], [1.64, 5.03, 35.54], [4.31, 3.48, 34.44], [4.31, 6.57, 33.38], [1.64, 5.03, 32.84], [4.32, 3.49, 31.22], [4.42, 6.64, 29.86], [1.6, 5.04, 30.01], [3.64, 3.99, 27.88], [6.98, 1.95, 39.45], [4.31, 0.4, 38.85], [1.63, 8.12, 37.72], [6.98, 1.94, 36.52], [4.31, 0.4, 35.54], [1.64, 8.11, 34.44], [6.98, 1.94, 33.38], [4.31, 0.42, 31.97], [1.63, 8.14, 31.22], [7.01, 1.96, 30.49], [4.98, 0.82, 28.36], [1.73, 7.34, 27.88], [-1.04, 6.57, 39.45], [6.98, 5.03, 38.85], [-1.04, 3.49, 37.72], [-1.04, 6.57, 36.52], [6.98, 5.03, 35.54], [-1.03, 3.48, 34.44], [-1.03, 6.57, 33.38], [6.97, 5.01, 32.01], [-1.06, 3.49, 31.23], [-1.21, 6.7, 29.75], [7.06, 4.32, 28.39], [-0.25, 3.96, 27.81]], "largest_force_eV_per_A": 0.067}, "notes_on_the_results": {"warnings": ["Alone, the slab of LaMg₃ has rearranged, moving an atom of Mg by 3.0 Å. Its bare levels are that slab's, and the work is measured against it.", "In the joined cell, through much of the slab of LaMg₃, some distances between neighbours have changed by about 0.3 Å beyond any strain, so it may no longer have the structure that is named.", "The joined cell is the search's own, and wasn't started again from the lower bare film, so it may not be the lowest. A lower one would have a higher work, and could have another line-up and dipole.", "The comparison with measurements had each search's own bare slabs and joined cell, so it doesn't test a work that is found this way."]}, "run_times": ["structure search with the learned potential PET-MAD and D3 (237 atoms): 937 s on 16 vCPUs (AMD EPYC).", "r²SCAN+rVV10 potentials and edges of a bulk crystal in our DFT code (3 atoms): 7 s on 16 vCPUs (Intel Xeon).", "HSE06 band edges of a bulk crystal in our DFT code (3 atoms): 8 s on 16 vCPUs (Intel Xeon).", "r²SCAN+rVV10 relaxation of a slab in our DFT code, 8 runs (48 to 237 atoms): 36 to 3,632 s each on 16 vCPUs (AMD EPYC, Intel Xeon).", "r²SCAN+rVV10 single point of a slab in our DFT code, 3 runs (237 atoms): 419 to 507 s each on 60 vCPUs (AMD EPYC, Intel Xeon).", "r²SCAN+rVV10 single point of a slab in our DFT code, 4 runs (48 to 189 atoms): 22 to 271 s each on 16 vCPUs (AMD EPYC).", "r²SCAN+rVV10 relaxation of the film that starts from the table's slab in our DFT code (48 atoms): 227 s on 16 vCPUs (Intel Xeon).", "r²SCAN+rVV10 single point of the film that starts from the table's slab in our DFT code (48 atoms): 61 s on 16 vCPUs (Intel Xeon).", "HSE06 band edges of HfO₂, at listed points and over the zone, in our DFT code (3 atoms): 7 s on 16 vCPUs (Intel Xeon)."]}